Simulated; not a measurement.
{"material": "R-3m KLaTe₂(10-14) on Pbcn AlTaO₄(010)", "family": "junctions of semiconductors and insulators", "design": {"substrate": "AlTaO4", "film": "KLaTe2", "fit": 1}, "method": "One abrupt interface between two stoichiometric slabs in vacuum, at 0 K, with the film strained to the substrate. Indices are on the axes of each space group's standard setting. Each crystal was relaxed beforehand in r²SCAN+rVV10 in VASP. The learned potential PET-MAD ranked its faces and endings, and with D3 chose the arrangement, and but for magnetic metals and some other magnets set the film's thinning and inner displacements and each slab's far face, which DFT holds as they are. r²SCAN+rVV10 in our DFT code (PAW, 480 eV, dipole correction) relaxed up to 6 Å on each side of the interface, and the same atoms of each slab alone, for up to three pairs of endings. The values are those of the pair with the highest work of separation less the cost of its two cuts, which is the potential's less what the bare slabs gain in DFT. Band edges are those of the unstrained bulk crystals in HSE06, plus any spin–orbit shift from r²SCAN in VASP, lined up by the atoms' potentials in each slab's middle, and followed to the interface along any field there.", "check_against_measurements": {"summary": "The valence offsets were compared with published measurements on 103 pairs, whatever face was measured, and the conduction offsets on 40, many of them derived from measured gaps. They were 0.91 and 0.93 eV off (root mean square). Half of the valence offsets were within 0.38 eV, but 19 missed by over 1 eV, and the worst by 3.9 eV. Sorted afterwards, those with a face that is said to be made neutral by a partly filled plane, or with a warning of a field, did no better than predicting no change, and those with a gap of over 6 eV were about 1.2 eV off. The work and the dipole are unchecked. About a fifth of the library was added after this comparison: most of its magnets, ordered alloys and semimetals, every crystal of over 24 atoms, and those with Pr, Nd or a noble gas.", "properties": {"valence offset": {"bar": "missed, with a mean error in a change of 0.92 eV, against a bar of 0.35 and 1.76 for predicting no change", "least_change_taken_as_resolved": "0.95 eV"}, "conduction offset": {"bar": "missed, with a mean error in a change of 0.70 eV, against a bar of 0.35 and 1.42 for predicting no change", "least_change_taken_as_resolved": "0.95 eV"}}}, "known_limit": "Our DFT code often warns that a k-mesh, which is shifted off Γ, lacks the crystal's symmetry. For 107 bulk crystals with that warning, the HSE06 gaps were within 0.1 eV of VASP's. Its effect on the slabs is untested.", "warnings": ["Nothing tests how far the two crystals would react in time, or whether this interface could be grown. Other faces, endings or oxygen contents can give very different values."], "substrate": {"formula": "AlTaO4", "space_group": "Pbcn", "lattice_lengths_A": [4.462, 11.259, 4.749], "face": "(010)", "cells_in_the_ending": 1, "outer_planes_before_relaxing": "AlO₂, TaO₂ at 1.4 Å, TaO₂ at 2.9 Å", "on_the_relaxed_bare_face": "each element's outermost atom lies at a depth of 0.0 Å for O, 0.4 Å for Al and 1.2 Å for Ta", "hse06_gap_eV": 4.98, "r2scan_rvv10_gap_without_spin_orbit_coupling_eV": 3.94, "spin_orbit_coupling_included": true, "bare_ionisation_energy_eV": 7.74, "bare_electron_affinity_eV": 2.75}, "film": {"formula": "KLaTe2", "space_group": "R-3m", "lattice_lengths_A": [4.692, 4.692, 24.261], "face": "(10-14)", "cells_in_the_ending": 1, "outer_planes_before_relaxing": "KLaTe₂, KLaTe₂ at 3.5 Å", "on_the_relaxed_bare_face": "each element's outermost atom lies at a depth of 0.0 Å for Te, 0.2 Å for K and 0.4 Å for La", "note": "The lattice lengths are the unstrained crystal's, and the bare levels the strained film's.", "hse06_gap_eV": 1.96, "r2scan_rvv10_gap_without_spin_orbit_coupling_eV": 1.93, "spin_orbit_coupling_included": true, "bare_ionisation_energy_eV": 4.77, "bare_electron_affinity_eV": 2.81}, "fit": "1 cell of KLaTe₂(10-14) on 2 of AlTaO₄(010), with [1-210] along [100], in 42.4 Å² and 120 atoms; the film is strained by −2.4% and −4.9% in the plane and +1.2% along its normal", "values": {"valence_offset_eV": 2.84, "conduction_offset_eV": -0.18, "work_of_separation_J_per_m2": 1.23, "shortest_distance_across_A": 2.53, "interface_dipole_eV": -0.12, "alignment": "straddling (type I), with the lower conduction edge in KLaTe₂ and the higher valence edge in KLaTe₂"}, "standard_errors": {}, "definitions": {"valence_offset_eV": "The film's valence edge less the substrate's.", "conduction_offset_eV": "The film's conduction edge less the substrate's.", "work_of_separation_J_per_m2": "The energy to part the interface into two relaxed slabs, with the film still strained.", "shortest_distance_across_A": "The shortest distance between an atom of the substrate and one of the film.", "interface_dipole_eV": "How far joining raises the film's levels against the substrate's, from where a common vacuum level puts them."}, "search": ["the learned potential PET-MAD, with D3's dispersion, relaxed 32 placings, and has a work of separation of 1.34 J/m² for this one", "AlTaO₄ ends, before relaxing and in one cell of its face, in AlO₂, TaO₂ at 1.4 Å, TaO₂ at 2.9 Å", "KLaTe₂ ends, before relaxing and in one cell of its face, in KLaTe₂, KLaTe₂ at 3.5 Å"], "other_endings": [], "bonding": "shortest distance across 2.53 Å (La–O, the film's atom first); contacts within 1.17 times their covalent radii and 0.7 Å of both atoms' shortest: La–O 4.7 per nm² at 2.53–2.55 Å, Te–Al 4.7 per nm² at 2.71–2.78 Å, K–O 4.7 per nm² at 2.78–2.79 Å", "structure": {"cell_A": [[4.462, 0.0, 0.0], [0.0, 9.498, 0.0], [0.0, 0.0, 56.0]], "symbols": "O O Al Ta O O O O Ta Al O O O O Al Ta O O O O Ta Al O O O O Al Ta O O O O Ta Al O O O O Al Ta O O O O Ta Al O O O O Al Ta O O O O Ta Al O O O O Al Ta O O O O Ta Al O O O O Al Ta O O O O Ta Al O O O O Al Ta O O O O Ta Al O O Te K La Te Te K La Te Te K La Te Te K La Te Te K La Te Te K La Te", "substrate_atoms": 96, "positions_from_the_learned_potential_A": [[1.18, 4.62, 7.48], [3.28, 2.5, 7.48], [0.0, 1.19, 7.84], [2.23, 3.56, 8.66], [0.96, 2.09, 9.02], [3.5, 0.29, 9.02], [1.24, 4.4, 10.4], [3.22, 2.72, 10.4], [4.46, 1.19, 10.7], [2.23, 3.56, 11.77], [1.19, 2.02, 11.91], [3.27, 0.36, 11.91], [3.27, 2.74, 13.18], [1.19, 4.39, 13.18], [2.23, 1.19, 13.27], [0.0, 3.56, 14.44], [3.24, 0.39, 14.65], [1.22, 1.99, 14.65], [3.45, 2.76, 16.06], [1.01, 4.36, 16.06], [2.23, 1.19, 16.28], [0.0, 3.56, 17.44], [3.42, 0.36, 17.53], [1.04, 2.01, 17.53], [1.04, 4.39, 18.81], [3.42, 2.74, 18.81], [0.0, 1.19, 18.9], [2.23, 3.56, 20.07], [1.01, 1.99, 20.28], [3.45, 0.39, 20.28], [1.22, 4.36, 21.69], [3.24, 2.76, 21.69], [0.0, 1.19, 21.91], [2.23, 3.56, 23.07], [1.19, 2.01, 23.16], [3.27, 0.36, 23.16], [3.27, 2.74, 24.46], [1.19, 4.38, 24.47], [2.23, 1.19, 24.53], [0.01, 3.53, 25.7], [3.24, 0.38, 25.91], [1.23, 2.01, 25.92], [3.51, 2.72, 27.38], [0.91, 4.45, 27.38], [2.24, 1.18, 27.61], [4.46, 3.56, 28.69], [3.27, 0.19, 28.82], [1.21, 2.16, 28.8], [1.18, 9.37, 7.48], [3.28, 7.25, 7.48], [0.0, 5.94, 7.84], [2.23, 8.31, 8.66], [0.96, 6.83, 9.02], [3.5, 5.04, 9.02], [1.24, 9.15, 10.4], [3.22, 7.47, 10.4], [4.46, 5.94, 10.7], [2.23, 8.31, 11.77], [1.19, 6.77, 11.91], [3.27, 5.1, 11.91], [3.27, 7.49, 13.18], [1.19, 9.13, 13.18], [2.23, 5.94, 13.27], [0.0, 8.31, 14.44], [3.24, 5.14, 14.65], [1.22, 6.74, 14.65], [3.45, 7.51, 16.06], [1.01, 9.11, 16.06], [2.23, 5.94, 16.28], [0.0, 8.31, 17.44], [3.42, 5.11, 17.53], [1.04, 6.76, 17.53], [1.04, 9.13, 18.81], [3.42, 7.49, 18.81], [0.0, 5.94, 18.9], [2.23, 8.31, 20.07], [1.01, 6.74, 20.28], [3.45, 5.14, 20.28], [1.22, 9.11, 21.69], [3.24, 7.51, 21.69], [0.0, 5.94, 21.91], [2.23, 8.31, 23.07], [1.19, 6.76, 23.16], [3.27, 5.11, 23.16], [3.27, 7.49, 24.46], [1.19, 9.13, 24.46], [2.23, 5.93, 24.51], [4.45, 8.34, 25.68], [3.22, 5.12, 25.92], [1.23, 6.76, 25.91], [3.54, 7.44, 27.37], [0.97, 9.15, 27.36], [2.23, 5.94, 27.49], [0.02, 8.32, 28.65], [3.19, 4.98, 28.85], [1.27, 6.92, 28.87], [2.23, 0.21, 48.52], [4.46, 2.76, 48.3], [4.46, 7.62, 48.06], [2.23, 5.34, 48.13], [4.46, 7.52, 44.92], [2.23, 0.53, 44.9], [2.23, 5.25, 44.88], [4.46, 3.03, 44.73], [2.23, 5.27, 41.63], [4.46, 7.78, 41.47], [4.46, 3.03, 41.47], [2.23, 0.8, 41.32], [4.46, 3.06, 38.21], [2.23, 5.58, 38.06], [2.23, 0.82, 38.06], [0.0, 8.09, 37.9], [2.23, 0.85, 34.85], [0.01, 3.39, 34.74], [0.0, 8.09, 34.63], [2.24, 5.9, 34.39], [4.44, 8.19, 31.44], [2.24, 1.2, 31.18], [2.24, 5.91, 30.95], [0.04, 3.71, 31.39]], "relaxed_positions_A": [[1.18, 4.62, 7.48], [3.28, 2.5, 7.48], [0.0, 1.19, 7.84], [2.23, 3.56, 8.66], [0.96, 2.09, 9.02], [3.5, 0.29, 9.02], [1.24, 4.4, 10.4], [3.22, 2.72, 10.4], [4.46, 1.19, 10.7], [2.23, 3.56, 11.77], [1.19, 2.02, 11.91], [3.27, 0.36, 11.91], [3.27, 2.74, 13.18], [1.19, 4.39, 13.18], [2.23, 1.19, 13.27], [0.0, 3.56, 14.44], [3.24, 0.39, 14.65], [1.22, 1.99, 14.65], [3.45, 2.76, 16.06], [1.01, 4.36, 16.06], [2.23, 1.19, 16.28], [0.0, 3.56, 17.44], [3.42, 0.36, 17.53], [1.04, 2.01, 17.53], [1.04, 4.39, 18.81], [3.42, 2.74, 18.81], [0.0, 1.19, 18.9], [2.23, 3.56, 20.07], [1.01, 1.99, 20.28], [3.45, 0.39, 20.28], [1.22, 4.36, 21.69], [3.24, 2.76, 21.69], [0.0, 1.19, 21.91], [2.23, 3.56, 23.07], [1.19, 2.01, 23.16], [3.27, 0.36, 23.16], [3.27, 2.74, 24.45], [1.18, 4.38, 24.45], [2.23, 1.19, 24.55], [0.01, 3.54, 25.7], [3.24, 0.37, 25.9], [1.23, 2.0, 25.91], [3.51, 2.72, 27.36], [0.91, 4.44, 27.37], [2.24, 1.18, 27.61], [4.45, 3.55, 28.69], [3.27, 0.19, 28.81], [1.2, 2.16, 28.79], [1.18, 9.37, 7.48], [3.28, 7.25, 7.48], [0.0, 5.94, 7.84], [2.23, 8.31, 8.66], [0.96, 6.83, 9.02], [3.5, 5.04, 9.02], [1.24, 9.15, 10.4], [3.22, 7.47, 10.4], [4.46, 5.94, 10.7], [2.23, 8.31, 11.77], [1.19, 6.77, 11.91], [3.27, 5.1, 11.91], [3.27, 7.49, 13.18], [1.19, 9.13, 13.18], [2.23, 5.94, 13.27], [0.0, 8.31, 14.44], [3.24, 5.14, 14.65], [1.22, 6.74, 14.65], [3.45, 7.51, 16.06], [1.01, 9.11, 16.06], [2.23, 5.94, 16.28], [0.0, 8.31, 17.44], [3.42, 5.11, 17.53], [1.04, 6.76, 17.53], [1.04, 9.13, 18.81], [3.42, 7.49, 18.81], [0.0, 5.94, 18.9], [2.23, 8.31, 20.07], [1.01, 6.74, 20.28], [3.45, 5.14, 20.28], [1.22, 9.11, 21.69], [3.24, 7.51, 21.69], [0.0, 5.94, 21.91], [2.23, 8.31, 23.07], [1.19, 6.76, 23.16], [3.27, 5.11, 23.16], [3.28, 7.49, 24.45], [1.19, 9.14, 24.45], [2.23, 5.93, 24.53], [4.46, 8.33, 25.69], [3.22, 5.12, 25.91], [1.23, 6.75, 25.9], [3.54, 7.43, 27.36], [0.97, 9.15, 27.35], [2.23, 5.94, 27.51], [0.02, 8.32, 28.66], [3.19, 4.98, 28.84], [1.26, 6.91, 28.86], [2.23, 0.22, 48.54], [4.46, 2.76, 48.32], [4.46, 7.62, 48.08], [2.23, 5.35, 48.15], [4.45, 7.52, 44.94], [2.23, 0.54, 44.92], [2.23, 5.26, 44.89], [4.46, 3.04, 44.75], [2.22, 5.27, 41.64], [4.46, 7.79, 41.49], [4.46, 3.04, 41.49], [2.23, 0.81, 41.33], [4.46, 3.07, 38.23], [2.23, 5.58, 38.07], [2.23, 0.83, 38.07], [-0.0, 8.1, 37.92], [2.23, 0.87, 34.83], [0.0, 3.4, 34.77], [-0.0, 8.11, 34.68], [2.23, 5.9, 34.38], [4.44, 8.2, 31.44], [2.24, 1.2, 31.19], [2.23, 5.91, 30.99], [0.03, 3.68, 31.39]], "largest_force_eV_per_A": 0.028}, "run_times": ["structure search with the learned potential PET-MAD and D3 (120 atoms): 247 s on 16 vCPUs (AMD EPYC).", "r²SCAN+rVV10 potentials and edges of a bulk crystal in our DFT code, 2 runs (4 to 24 atoms): 5 to 7 s each on 16 vCPUs (AMD EPYC).", "HSE06 band edges of a bulk crystal in our DFT code (24 atoms): 12 s on 60 vCPUs (AMD EPYC).", "HSE06 band edges of a bulk crystal in our DFT code (4 atoms): 9 s on 16 vCPUs (AMD EPYC).", "r²SCAN+rVV10 relaxation of a slab in our DFT code, 3 runs (24 to 120 atoms): 40 to 412 s each on 16 vCPUs (Intel Xeon).", "r²SCAN+rVV10 single point of a slab in our DFT code, 3 runs (24 to 120 atoms): 42 to 116 s each on 16 vCPUs (Intel Xeon)."]}